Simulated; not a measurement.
{"material": "amorphous Ge₂₆Se₃₇Te₃₇", "family": "chalcogenide glasses", "design": {"Ge": 26, "As": 0, "Sb": 0, "Si": 0, "Ga": 0, "chalcogens": {"Te": 50, "Se": 50}}, "nominal_atomic_percent": {"Ge": 26, "Se": 37.0, "Te": 37.0}, "method": "One small cell of this glass, which a learned potential quenched from the melt. r²SCAN-D3 in the DFT code relaxed the atoms without spin, in a cell whose volume the potential had set, and HSE06 was run on the result. A gap lies between a cell's highest filled and lowest empty levels at Γ. The gap without tail states leaves about four orbitals per hundred atoms out of each band. The formation energy is from the elements' crystals, with no correction. The quench is many orders of magnitude faster than any real melt's, and the glass has no hydrogen or pores, so a deposited film may be denser or lighter. This composition may crystallise or unmix when it is really melted. In tests r²SCAN-D3 lowered the potential's resting cells by 20 to 75 meV/atom, so the potential's structures are approximate.", "check_against_measurements": "None of these values has been checked against measurements.", "atoms_in_the_cell": {"Ge": 21, "Se": 30, "Te": 30}, "shows_crystalline_order": false, "formation_energy_ev_per_atom": -0.055, "r2scan_gap_ev": 0.285, "r2scan_gap_without_tail_states_ev": 1.177, "hse06_gap_ev": 0.546, "hse06_gap_without_tail_states_ev": 1.588, "relaxation": {"converged": true, "steps": 15, "energy_change_ev": -2.149, "largest_force_left_ev_per_angstrom": 0.046}, "structure_from_the_learned_potential": {"cubic_cell_side_angstrom": 13.99, "positions_angstrom": {"Ge": [[11.349, 6.693, 10.605], [5.469, 4.516, 8.615], [13.344, 7.816, 1.756], [0.103, 1.258, 3.209], [0.956, 4.303, 4.729], [1.118, 10.269, 7.605], [11.98, 3.836, 9.895], [8.381, 4.661, 9.888], [2.79, 0.038, 10.934], [5.152, 13.142, 13.036], [13.645, 7.719, 5.277], [2.729, 12.688, 8.797], [9.5, 11.069, 5.194], [5.572, 1.082, 7.259], [6.567, 11.723, 10.083], [10.068, 7.596, 3.248], [8.87, 0.314, 6.677], [3.051, 6.604, 6.506], [10.802, 12.15, 12.722], [12.23, 4.875, 2.856], [11.909, 0.14, 0.78]], "Se": [[12.558, 5.058, 11.856], [13.066, 12.656, 13.318], [9.87, 2.793, 10.262], [5.031, 0.822, 11.338], [0.999, 5.389, 6.841], [2.501, 10.369, 9.522], [9.74, 11.508, 2.844], [4.109, 6.503, 8.638], [4.701, 12.812, 7.388], [12.356, 2.432, 0.341], [0.6, 2.318, 1.123], [4.012, 2.704, 8.024], [0.85, 12.618, 7.292], [11.391, 6.661, 1.058], [11.485, 6.112, 4.918], [9.67, 13.68, 0.184], [7.685, 12.411, 5.858], [6.943, 11.689, 12.564], [0.635, 5.897, 2.834], [0.597, 8.719, 13.951], [7.575, 1.02, 8.565], [11.212, 0.208, 7.097], [6.27, 4.137, 10.833], [9.083, 3.886, 1.973], [12.436, 13.57, 3.02], [13.162, 2.736, 4.872], [9.025, 6.644, 11.087], [5.538, 13.976, 1.244], [7.603, 4.933, 7.627], [11.638, 5.712, 8.438]], "Te": [[10.417, 13.036, 10.311], [2.567, 11.384, 2.498], [4.13, 5.705, 0.533], [9.079, 8.605, 6.029], [9.067, 10.929, 9.308], [5.322, 11.622, 2.426], [11.738, 11.822, 6.269], [6.138, 9.052, 9.857], [8.422, 9.687, 1.67], [5.555, 8.499, 3.669], [6.338, 8.938, 6.287], [6.193, 1.791, 4.749], [7.807, 3.628, 13.708], [13.713, 2.077, 9.063], [10.345, 9.628, 13.124], [1.177, 2.066, 11.357], [2.711, 12.276, 12.874], [12.881, 8.93, 7.657], [12.756, 9.605, 3.499], [4.529, 8.758, 12.056], [2.355, 0.332, 4.042], [6.203, 7.344, 13.748], [4.48, 5.833, 4.47], [2.504, 9.089, 5.704], [5.314, 3.182, 0.77], [7.926, 5.882, 3.019], [8.888, 2.202, 4.94], [12.211, 9.095, 11.035], [2.727, 8.761, 1.416], [3.15, 3.073, 4.202]]}}, "structure_relaxed_by_dft": {"cubic_cell_side_angstrom": 13.99, "positions_angstrom": {"Ge": [[11.387, 6.592, 10.812], [5.462, 4.6, 8.654], [13.303, 7.829, 1.461], [0.223, 1.254, 3.464], [1.11, 4.44, 4.45], [1.056, 10.162, 7.591], [11.843, 3.701, 10.077], [8.333, 4.791, 9.966], [2.726, 0.157, 10.981], [5.211, 13.137, 12.894], [13.5, 7.821, 4.934], [2.483, 12.743, 8.868], [9.522, 11.031, 5.592], [5.41, 1.016, 7.319], [6.916, 11.83, 10.055], [10.103, 7.613, 2.827], [8.718, 0.403, 6.506], [3.11, 6.634, 6.52], [11.008, 12.174, 12.732], [12.091, 4.785, 2.631], [12.168, 0.068, 0.886]], "Se": [[12.524, 4.852, 12.034], [13.285, 12.586, 13.429], [9.654, 2.818, 10.327], [4.962, 0.892, 11.249], [1.015, 5.481, 6.57], [2.022, 10.531, 9.757], [9.85, 11.589, 3.249], [3.898, 6.398, 8.745], [4.51, 12.793, 7.591], [12.829, 2.333, 0.515], [1.009, 1.975, 1.327], [4.01, 2.819, 7.954], [0.86, 12.499, 7.06], [11.289, 6.712, 0.792], [11.439, 6.378, 4.621], [9.926, 13.715, 0.27], [7.664, 12.264, 6.293], [7.1, 11.83, 12.576], [0.482, 5.754, 2.355], [0.837, 8.548, 13.807], [7.486, 1.221, 8.397], [11.044, 0.541, 6.677], [6.184, 4.393, 10.908], [9.233, 3.794, 1.553], [12.595, 13.573, 3.189], [13.165, 3.026, 4.715], [9.052, 6.696, 11.187], [5.289, 0.013, 1.15], [7.584, 5.116, 7.694], [11.741, 5.624, 8.646]], "Te": [[10.913, 12.699, 10.219], [2.341, 11.336, 2.674], [4.231, 5.803, 13.942], [8.98, 8.575, 6.157], [9.257, 10.571, 9.778], [5.07, 11.735, 2.271], [11.712, 11.903, 6.672], [6.169, 9.156, 9.687], [8.499, 9.832, 2.11], [5.732, 8.207, 3.601], [6.218, 8.982, 6.348], [5.713, 0.898, 4.628], [7.667, 3.244, 13.594], [13.338, 1.713, 9.367], [10.508, 9.632, 13.34], [1.397, 2.367, 11.12], [2.76, 12.202, 12.705], [12.67, 9.015, 7.287], [12.623, 9.688, 3.126], [4.574, 8.909, 11.909], [2.213, 0.573, 4.956], [6.189, 7.764, 13.818], [4.727, 5.755, 4.638], [2.793, 9.161, 5.871], [5.343, 3.54, 1.041], [8.019, 5.906, 2.537], [8.259, 1.889, 4.447], [12.422, 8.895, 11.384], [2.641, 8.776, 1.664], [3.368, 3.034, 4.113]]}}, "run_times": ["a learned potential's quench at 0.5 K/ps in LAMMPS, 4 melts to a run, 4 runs (400 atoms): 6,082 to 6,176 s each on 4 vCPUs (AMD EPYC).", "a learned potential's quench of 6 small cells in LAMMPS (81 atoms): 216 s on 4 vCPUs (AMD EPYC).", "r²SCAN-D3 relaxation, 6 runs (81 atoms): 276 to 402 s each on 16 vCPUs (Intel Xeon).", "r²SCAN-D3 single point, 6 runs (81 atoms): 10 to 20 s each on 16 vCPUs (AMD EPYC, Intel Xeon).", "HSE06 single point, 6 runs (81 atoms): 37 to 50 s each on 16 vCPUs (AMD EPYC, Intel Xeon)."]}